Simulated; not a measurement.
{"material": "I4/mmm CaO₂(001) on P2/c LuTaO₄(11-1)", "family": "junctions of semiconductors and insulators", "design": {"substrate": "LuTaO4", "film": "CaO2", "fit": 1}, "method": "One abrupt interface between two stoichiometric slabs in vacuum, at 0 K, with the film strained to the substrate. Indices are on the axes of each space group's standard setting. Each crystal was relaxed beforehand in r²SCAN+rVV10 in VASP. The learned potential PET-MAD ranked its faces and endings, and with D3 chose the arrangement, and but for magnetic metals and some other magnets set the film's thinning and inner displacements and each slab's far face, which DFT holds as they are. r²SCAN+rVV10 in our DFT code (PAW, 480 eV, dipole correction) relaxed up to 6 Å on each side of the interface, and the same atoms of each slab alone, for up to three pairs of endings. The values are those of the pair with the highest work of separation less the cost of its two cuts, which is the potential's less what the bare slabs gain in DFT. Band edges are those of the unstrained bulk crystals in HSE06, plus any spin–orbit shift, lined up by the atoms' potentials in each slab's middle, and followed to the interface along any field there. The spin–orbit shifts of LuTaO₄ are from r²SCAN in VASP.", "check_against_measurements": {"summary": "The valence offsets were compared with published measurements on 103 pairs, whatever face was measured, and the conduction offsets on 40, many of them derived from measured gaps. They were 0.91 and 0.93 eV off (root mean square). Half of the valence offsets were within 0.38 eV, but 19 missed by over 1 eV, and the worst by 3.9 eV. Sorted afterwards, those with a face that is said to be made neutral by a partly filled plane, or with a warning of a field, did no better than predicting no change, and those with a gap of over 6 eV were about 1.2 eV off. The work and the dipole are unchecked. About a fifth of the library was added after this comparison: most of its magnets, ordered alloys and semimetals, every crystal of over 24 atoms, and those with Pr, Nd or a noble gas.", "properties": {"valence offset": {"bar": "missed, with a mean error in a change of 0.92 eV, against a bar of 0.35 and 1.76 for predicting no change", "least_change_taken_as_resolved": "0.95 eV"}, "conduction offset": {"bar": "missed, with a mean error in a change of 0.70 eV, against a bar of 0.35 and 1.42 for predicting no change", "least_change_taken_as_resolved": "0.95 eV"}}}, "known_limit": "Where our DFT code holds a lanthanide's 4f shell in the core, it uses pslibrary's PAW files with an added f projector. That projector was set by agreement with VASP, so a repeat in VASP isn't wholly independent. Our DFT code often warns that a k-mesh, which is shifted off Γ, lacks the crystal's symmetry. For 107 bulk crystals with that warning, the HSE06 gaps were within 0.1 eV of VASP's. Its effect on the slabs is untested.", "warnings": ["The 4f electrons of Lu are held in the core, as for a trivalent atom, by pslibrary's PAW files with an added f projector that was set by agreement with VASP.", "Nothing tests how far the two crystals would react in time, or whether this interface could be grown. Other faces, endings or oxygen contents can give very different values."], "caution": "Some of these results are doubtful; see the notes after them.", "substrate": {"formula": "LuTaO4", "space_group": "P2/c", "lattice_lengths_A": [5.021, 5.373, 5.188], "face": "(11-1)", "cells_in_the_ending": 1, "outer_planes_before_relaxing": "O₃, Lu₂TaO at 0.9 Å, TaO at 1.2 Å, O₃ at 2.0 Å", "on_the_relaxed_bare_face": "each element's outermost atom lies at a depth of 0.0 Å for O, 1.1 Å for Ta and 1.1 Å for Lu", "hse06_gap_eV": 5.7, "r2scan_rvv10_gap_without_spin_orbit_coupling_eV": 4.63, "spin_orbit_coupling_included": true, "bare_ionisation_energy_eV": 8.37, "bare_electron_affinity_eV": 2.67}, "film": {"formula": "CaO2", "space_group": "I4/mmm", "lattice_lengths_A": [3.273, 3.273, 6.634], "face": "(001)", "cells_in_the_ending": 1, "outer_planes_before_relaxing": "O, Ca at 0.8 Å, O at 1.5 Å", "on_the_relaxed_bare_face": "each element's outermost atom lies at a depth of 0.0 Å for O and 0.7 Å for Ca", "note": "The lattice lengths are the unstrained crystal's, and the bare levels the strained film's.", "hse06_gap_eV": 5.02, "r2scan_rvv10_gap_without_spin_orbit_coupling_eV": 3.51, "spin_orbit_coupling_included": false, "bare_ionisation_energy_eV": 6.56, "bare_electron_affinity_eV": 1.54}, "fit": "4 cells of CaO₂(001) on 1 of LuTaO₄(11-1), with [010] along [101], in 45.0 Å² and 144 atoms; the film is strained by +4.7% and +0.2% in the plane and −1.9% along its normal", "values": {"valence_offset_eV": 0.34, "conduction_offset_eV": -0.35, "work_of_separation_J_per_m2": 0.96, "shortest_distance_across_A": 2.25, "interface_dipole_eV": -1.48, "alignment": "straddling (type I), with the lower conduction edge in CaO₂ and the higher valence edge in CaO₂"}, "standard_errors": {}, "definitions": {"valence_offset_eV": "The film's valence edge less the substrate's.", "conduction_offset_eV": "The film's conduction edge less the substrate's.", "work_of_separation_J_per_m2": "The energy to part the interface into two relaxed slabs, with the film still strained.", "shortest_distance_across_A": "The shortest distance between an atom of the substrate and one of the film.", "interface_dipole_eV": "How far joining raises the film's levels against the substrate's, from where a common vacuum level puts them."}, "search": ["the learned potential PET-MAD, with D3's dispersion, relaxed 32 placings, and has a work of separation of 0.94 J/m² for this one", "LuTaO₄ ends, before relaxing and in one cell of its face, in O₃, Lu₂TaO at 0.9 Å, TaO at 1.2 Å, O₃ at 2.0 Å", "CaO₂ ends, before relaxing and in one cell of its face, in O, Ca at 0.8 Å, O at 1.5 Å"], "other_endings": [], "bonding": "shortest distance across 2.25 Å (O–Ta, the film's atom first); contacts within 1.17 times their covalent radii and 0.7 Å of both atoms' shortest: O–Ta 2.2 per nm² at 2.25 Å, Ca–O 4.4 per nm² at 2.32–2.35 Å, O–Lu 2.2 per nm² at 2.46 Å, Ca–Lu 2.2 per nm² at 3.82 Å", "structure": {"cell_A": [[6.843, 0.0, 0.0], [3.296, 6.574, 0.0], [0.0, 0.0, 50.4]], "symbols": "O O O O Ta Lu Lu Ta O O O O O O O O Ta Lu Lu Ta O O O O O O O O Ta Lu Lu Ta O O O O O O O O Ta Lu Lu Ta O O O O O O O O Ta Lu Lu Ta O O O O O O O O Ta Lu Lu Ta O O O O O Ca O O Ca O O Ca O O Ca O O Ca O O Ca O O Ca O O Ca O O Ca O O Ca O O Ca O O Ca O O Ca O O Ca O O Ca O O Ca O O Ca O O Ca O O Ca O O Ca O O Ca O O Ca O O Ca O O Ca O", "substrate_atoms": 72, "positions_from_the_learned_potential_A": [[7.76, 4.82, 6.74], [4.66, 5.22, 7.11], [6.68, 1.03, 7.02], [2.68, 1.46, 7.43], [6.41, 4.19, 7.85], [4.73, 0.65, 7.88], [2.92, 3.73, 7.94], [1.23, 0.35, 7.96], [4.98, 2.84, 7.89], [7.73, 3.22, 8.8], [6.37, 5.77, 8.91], [9.62, 5.78, 8.92], [1.15, 0.76, 9.94], [4.71, 0.95, 10.08], [3.2, 3.27, 10.12], [5.94, 3.73, 10.74], [9.62, 6.28, 10.82], [7.99, 2.81, 10.94], [6.19, 5.98, 11.09], [4.57, 2.56, 11.18], [8.24, 5.09, 11.26], [4.16, 5.5, 11.83], [6.22, 1.35, 11.96], [2.9, 1.42, 12.05], [4.44, 3.03, 13.09], [7.97, 3.1, 13.19], [6.45, 5.5, 13.3], [9.25, 5.91, 13.89], [2.78, 1.9, 13.96], [4.43, 5.04, 14.06], [6.21, 1.59, 14.18], [7.85, 4.73, 14.28], [1.38, 0.72, 14.35], [4.18, 1.13, 14.94], [2.67, 3.54, 15.05], [6.19, 3.6, 15.15], [7.74, 5.21, 16.19], [4.42, 5.28, 16.28], [6.45, 1.11, 16.39], [2.41, 1.52, 16.98], [6.08, 4.08, 17.06], [4.43, 0.65, 17.16], [2.66, 3.77, 17.28], [1.01, 0.34, 17.37], [4.68, 2.9, 17.45], [7.48, 3.31, 18.04], [5.97, 5.72, 18.15], [9.49, 5.78, 18.24], [0.9, 0.8, 19.28], [4.43, 0.9, 19.4], [2.92, 3.32, 19.5], [5.7, 3.71, 20.07], [9.38, 6.25, 20.16], [7.74, 2.84, 20.26], [5.95, 5.95, 20.43], [4.3, 2.54, 20.48], [7.98, 5.09, 20.56], [3.9, 5.52, 21.21], [5.97, 1.32, 21.25], [2.61, 1.43, 21.33], [4.23, 3.02, 22.38], [7.7, 3.1, 22.47], [6.23, 5.46, 22.65], [8.99, 5.86, 23.39], [2.52, 1.85, 23.26], [4.17, 4.99, 23.52], [5.92, 1.59, 23.41], [7.54, 4.61, 23.68], [1.11, 0.72, 23.77], [3.92, 1.04, 24.08], [2.45, 3.45, 24.38], [6.06, 3.61, 24.52], [5.82, 3.5, 43.66], [7.6, 5.04, 42.85], [6.0, 3.32, 42.18], [7.45, 5.19, 40.41], [5.92, 3.41, 39.67], [7.73, 4.93, 38.97], [6.05, 3.29, 37.21], [7.73, 4.93, 36.46], [6.05, 3.29, 35.72], [7.73, 4.93, 33.96], [6.05, 3.29, 33.21], [7.73, 4.93, 32.46], [6.05, 3.29, 30.71], [7.76, 5.02, 30.16], [6.14, 3.65, 29.25], [7.42, 4.99, 27.09], [5.66, 3.46, 26.82], [7.87, 5.42, 25.73], [2.4, 3.5, 43.66], [4.18, 5.04, 42.85], [2.57, 3.32, 42.18], [4.03, 5.19, 40.41], [2.5, 3.41, 39.67], [4.31, 4.93, 38.97], [2.63, 3.29, 37.21], [4.31, 4.93, 36.46], [2.63, 3.29, 35.72], [4.31, 4.93, 33.96], [2.63, 3.29, 33.21], [4.31, 4.93, 32.46], [2.63, 3.29, 30.71], [4.34, 5.02, 30.09], [2.66, 3.65, 29.25], [3.97, 4.95, 27.26], [2.26, 3.42, 26.74], [4.3, 5.48, 25.89], [5.88, 0.21, 43.66], [7.67, 1.75, 42.85], [6.06, 0.03, 42.18], [7.51, 1.91, 40.41], [5.98, 0.12, 39.67], [0.95, 1.65, 38.97], [6.11, 0.0, 37.21], [0.95, 1.65, 36.46], [6.11, 0.0, 35.72], [0.95, 1.65, 33.96], [6.11, 0.0, 33.21], [0.95, 1.65, 32.46], [6.11, 0.0, 30.71], [7.62, 1.76, 29.98], [5.75, 0.23, 29.29], [1.07, 1.57, 27.61], [6.11, 0.17, 26.96], [7.35, 1.98, 26.29], [2.46, 0.21, 43.66], [4.24, 1.75, 42.85], [2.64, 0.03, 42.18], [4.09, 1.91, 40.41], [2.56, 0.12, 39.67], [4.37, 1.65, 38.97], [2.69, 0.0, 37.21], [4.37, 1.65, 36.46], [2.69, 0.0, 35.72], [4.37, 1.65, 33.96], [2.69, 0.0, 33.21], [4.37, 1.65, 32.46], [2.69, 0.0, 30.71], [4.18, 1.74, 30.02], [2.34, 0.22, 29.27], [4.48, 1.63, 27.72], [2.72, 0.21, 26.75], [4.02, 1.99, 26.36]], "relaxed_positions_A": [[7.76, 4.82, 6.74], [4.66, 5.22, 7.11], [6.68, 1.03, 7.02], [2.68, 1.46, 7.43], [6.41, 4.19, 7.85], [4.73, 0.65, 7.88], [2.92, 3.73, 7.94], [1.23, 0.35, 7.96], [4.98, 2.84, 7.89], [7.73, 3.22, 8.8], [6.37, 5.77, 8.91], [9.62, 5.78, 8.92], [1.15, 0.76, 9.94], [4.71, 0.95, 10.08], [3.2, 3.27, 10.12], [5.94, 3.73, 10.74], [9.62, 6.28, 10.82], [7.99, 2.81, 10.94], [6.19, 5.98, 11.09], [4.57, 2.56, 11.18], [8.24, 5.09, 11.26], [4.16, 5.5, 11.83], [6.22, 1.35, 11.96], [2.9, 1.42, 12.05], [4.44, 3.03, 13.09], [7.97, 3.1, 13.19], [6.45, 5.5, 13.3], [9.25, 5.91, 13.89], [2.78, 1.9, 13.96], [4.43, 5.04, 14.06], [6.21, 1.59, 14.18], [7.85, 4.73, 14.28], [1.38, 0.72, 14.35], [4.18, 1.13, 14.94], [2.67, 3.54, 15.05], [6.19, 3.6, 15.15], [7.74, 5.21, 16.19], [4.42, 5.28, 16.28], [6.45, 1.11, 16.39], [2.41, 1.52, 16.98], [6.08, 4.08, 17.06], [4.43, 0.65, 17.16], [2.66, 3.77, 17.28], [1.01, 0.34, 17.37], [4.68, 2.9, 17.45], [7.48, 3.31, 18.04], [5.97, 5.72, 18.15], [9.49, 5.78, 18.24], [0.9, 0.81, 19.29], [4.42, 0.9, 19.38], [2.91, 3.32, 19.49], [5.7, 3.71, 20.07], [9.37, 6.25, 20.16], [7.73, 2.84, 20.23], [5.94, 5.95, 20.4], [4.3, 2.54, 20.46], [7.96, 5.09, 20.54], [3.9, 5.52, 21.2], [5.97, 1.32, 21.24], [2.61, 1.42, 21.3], [4.22, 3.02, 22.37], [7.69, 3.09, 22.43], [6.2, 5.45, 22.61], [8.98, 5.87, 23.37], [2.51, 1.85, 23.22], [4.15, 4.99, 23.46], [5.9, 1.59, 23.38], [7.53, 4.6, 23.63], [1.08, 0.71, 23.74], [3.91, 1.03, 24.06], [2.45, 3.46, 24.32], [6.06, 3.6, 24.49], [5.84, 3.51, 43.62], [7.62, 5.05, 42.8], [6.01, 3.33, 42.13], [7.47, 5.2, 40.36], [5.93, 3.42, 39.62], [7.74, 4.95, 38.92], [6.06, 3.3, 37.17], [7.74, 4.95, 36.42], [6.06, 3.3, 35.67], [7.74, 4.95, 33.91], [6.06, 3.3, 33.17], [7.74, 4.95, 32.42], [6.06, 3.3, 30.66], [7.76, 5.05, 30.09], [6.14, 3.66, 29.2], [7.42, 5.02, 27.06], [5.66, 3.49, 26.77], [7.88, 5.43, 25.69], [2.42, 3.51, 43.62], [4.2, 5.05, 42.8], [2.59, 3.33, 42.13], [4.05, 5.2, 40.36], [2.51, 3.42, 39.62], [4.32, 4.95, 38.92], [2.64, 3.3, 37.17], [4.32, 4.95, 36.42], [2.64, 3.3, 35.67], [4.32, 4.95, 33.91], [2.64, 3.3, 33.17], [4.32, 4.95, 32.42], [2.64, 3.3, 30.66], [4.34, 5.05, 30.0], [2.64, 3.65, 29.2], [3.95, 4.96, 27.25], [2.25, 3.46, 26.66], [4.3, 5.46, 25.87], [5.9, 0.22, 43.62], [7.68, 1.76, 42.8], [6.07, 0.04, 42.13], [7.53, 1.92, 40.36], [6.0, 0.13, 39.62], [0.96, 1.66, 38.92], [6.13, 0.02, 37.17], [0.96, 1.66, 36.42], [6.13, 0.02, 35.67], [0.96, 1.66, 33.91], [6.13, 0.02, 33.17], [0.96, 1.66, 32.42], [6.13, 0.02, 30.66], [7.63, 1.79, 29.88], [5.77, 0.25, 29.25], [1.1, 1.57, 27.54], [6.13, 0.18, 26.91], [7.35, 2.01, 26.24], [2.48, 0.22, 43.62], [4.26, 1.76, 42.8], [2.65, 0.04, 42.13], [4.11, 1.92, 40.36], [2.58, 0.13, 39.62], [4.38, 1.66, 38.92], [2.7, 0.02, 37.17], [4.38, 1.66, 36.42], [2.71, 0.02, 35.67], [4.38, 1.66, 33.91], [2.7, 0.02, 33.17], [4.38, 1.66, 32.42], [2.7, 0.02, 30.66], [4.18, 1.77, 29.92], [2.36, 0.25, 29.23], [4.49, 1.63, 27.65], [2.74, 0.24, 26.61], [4.02, 2.05, 26.31]], "largest_force_eV_per_A": 0.077}, "notes_on_the_results": {"warnings": ["In the slab of CaO₂, the elements' potentials have shifted from the bulk's by amounts that differ by 0.31 eV, and their mean places its edges.", "The comparison with measurements had no search of the whole zone, and took every spin–orbit shift from r²SCAN, so it doesn't test how the edges of CaO₂ are found here."]}, "run_times": ["structure search with the learned potential PET-MAD and D3 (144 atoms): 441 s on 16 vCPUs (AMD EPYC).", "r²SCAN+rVV10 potentials and edges of a bulk crystal in our DFT code (12 atoms): 5 s on 16 vCPUs (AMD EPYC).", "HSE06 band edges of a bulk crystal in our DFT code (12 atoms): 39 s on 16 vCPUs (AMD EPYC).", "r²SCAN+rVV10 potentials and edges of a bulk crystal in our DFT code (3 atoms): 4 s on 16 vCPUs (AMD EPYC).", "HSE06 band edges of a bulk crystal in our DFT code (3 atoms): 6 s on 16 vCPUs (AMD EPYC).", "r²SCAN+rVV10 relaxation of a slab in our DFT code, 2 runs (72 to 144 atoms): 296 to 4,022 s each on 16 vCPUs (AMD EPYC, Intel Xeon).", "r²SCAN+rVV10 single point of a slab in our DFT code, 2 runs (72 to 144 atoms): 109 to 332 s each on 16 vCPUs (AMD EPYC).", "r²SCAN+rVV10 relaxation of a slab in our DFT code (72 atoms): 100 s on 16 vCPUs (AMD EPYC).", "r²SCAN+rVV10 single point of a slab in our DFT code (72 atoms): 35 s on 16 vCPUs (AMD EPYC).", "HSE06 band edges of LuTaO₄, at listed points and over the zone, in our DFT code (12 atoms): 16 s on 16 vCPUs (AMD EPYC).", "HSE06 band edges of CaO₂, at listed points and over the zone, in our DFT code (3 atoms): 11 s on 16 vCPUs (AMD EPYC)."]}